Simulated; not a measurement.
{"material": "Pnma LaInO₃(110) on P3₁21 GeO₂(10-10)", "family": "junctions of semiconductors and insulators", "design": {"substrate": "GeO2 P3_121", "film": "LaInO3", "fit": 1}, "method": "One abrupt interface between two stoichiometric slabs in vacuum, at 0 K, with the film strained to the substrate. Indices are on the axes of each space group's standard setting. Each crystal was relaxed beforehand in r²SCAN+rVV10 in VASP. The learned potential PET-MAD ranked its faces and endings, and with D3 chose the arrangement, and but for magnetic metals and some other magnets set the film's thinning and inner displacements and each slab's far face, which DFT holds as they are. r²SCAN+rVV10 in our DFT code (PAW, 480 eV, dipole correction) relaxed up to 6 Å on each side of the interface, and the same atoms of each slab alone, for up to three pairs of endings. The values are those of the pair whose joined cell has the lowest energy in that DFT, once their unlike far faces are allowed for. The joined cells have the same atoms, and what one far face costs more than another is taken from single points of the same method, on slabs as wide as one repeat of the ending, which have those far faces, as the potential relaxed them, under the same top. Band edges are those of the unstrained bulk crystals in HSE06, plus any spin–orbit shift, lined up by the atoms' potentials in each slab's middle, and followed to the interface along any field there. The spin–orbit shifts of GeO₂ and LaInO₃ are from r²SCAN in VASP.", "check_against_measurements": {"summary": "The valence offsets were compared with published measurements on 103 pairs, whatever face was measured, and the conduction offsets on 40, many of them derived from measured gaps. They were 0.91 and 0.93 eV off (root mean square). Half of the valence offsets were within 0.38 eV, but 19 missed by over 1 eV, and the worst by 3.9 eV. Sorted afterwards, those with a face that is said to be made neutral by a partly filled plane, or with a warning of a field, did no better than predicting no change, and those with a gap of over 6 eV were about 1.2 eV off. The work and the dipole are unchecked. About a fifth of the library was added after this comparison: most of its magnets, ordered alloys and semimetals, every crystal of over 24 atoms, and those with Pr, Nd or a noble gas.", "properties": {"valence offset": {"bar": "missed, with a mean error in a change of 0.92 eV, against a bar of 0.35 and 1.76 for predicting no change", "least_change_taken_as_resolved": "0.95 eV"}, "conduction offset": {"bar": "missed, with a mean error in a change of 0.70 eV, against a bar of 0.35 and 1.42 for predicting no change", "least_change_taken_as_resolved": "0.95 eV"}}}, "warnings": ["Nothing tests how far the two crystals would react in time, or whether this interface could be grown. Other faces, endings or oxygen contents can give very different values."], "caution": "Some of these results are doubtful; see the notes after them.", "substrate": {"formula": "GeO2", "space_group": "P3_121", "lattice_lengths_A": [4.927, 4.927, 5.651], "face": "(10-10)", "cells_in_the_ending": 1, "outer_planes_before_relaxing": "O, Ge at 0.4 Å, O at 0.7 Å, O at 1.7 Å", "on_the_relaxed_bare_face": "each element's outermost atom lies at a depth of 0.0 Å for O and 0.9 Å for Ge", "hse06_gap_eV": 5.43, "r2scan_rvv10_gap_without_spin_orbit_coupling_eV": 4.14, "spin_orbit_coupling_included": true, "bare_ionisation_energy_eV": 9.7, "bare_electron_affinity_eV": 4.27}, "film": {"formula": "LaInO3", "space_group": "Pnma", "lattice_lengths_A": [5.941, 8.227, 5.723], "face": "(110)", "cells_in_the_ending": 1, "outer_planes_before_relaxing": "O₂, LaO at 0.6 Å, In₂ at 1.4 Å, LaO at 2.2 Å (the cut goes through a plane of LaO₃, and leaves it partly filled, with O₂)", "on_the_relaxed_bare_face": "each element's outermost atom lies at a depth of 0.0 Å for O, 0.4 Å for La and 1.3 Å for In", "note": "The lattice lengths are the unstrained crystal's, and the bare levels the strained film's.", "hse06_gap_eV": 4.35, "r2scan_rvv10_gap_without_spin_orbit_coupling_eV": 3.51, "spin_orbit_coupling_included": true, "bare_ionisation_energy_eV": 6.9, "bare_electron_affinity_eV": 2.55}, "fit": "1 cell of LaInO₃(110) on 2 of GeO₂(10-10), with [001] along [0001], in 55.7 Å² and 170 atoms; the film is strained by −1.3% and −2.9% in the plane and +1.9% along its normal", "values": {"valence_offset_eV": 1.38, "conduction_offset_eV": 0.3, "work_of_separation_J_per_m2": 1.62, "shortest_distance_across_A": 1.79, "interface_dipole_eV": -1.42, "alignment": "staggered (type II), with the lower conduction edge in GeO₂ and the higher valence edge in LaInO₃"}, "standard_errors": {}, "definitions": {"valence_offset_eV": "The film's valence edge less the substrate's.", "conduction_offset_eV": "The film's conduction edge less the substrate's.", "work_of_separation_J_per_m2": "The energy to part the interface into two relaxed slabs, with the film still strained.", "shortest_distance_across_A": "The shortest distance between an atom of the substrate and one of the film.", "interface_dipole_eV": "How far joining raises the film's levels against the substrate's, from where a common vacuum level puts them."}, "search": ["the learned potential PET-MAD, with D3's dispersion, relaxed 128 placings of 4 pairs of endings, and has a work of separation of 1.64 J/m² for this one", "GeO₂ ends, before relaxing and in one cell of its face, in O, Ge at 0.4 Å, O at 0.7 Å, O at 1.7 Å", "LaInO₃ ends, before relaxing and in one cell of its face, in O₂, LaO at 0.6 Å, In₂ at 1.4 Å, LaO at 2.2 Å (the cut goes through a plane of LaO₃, and leaves it partly filled, with O₂)"], "other_endings": null, "bonding": "shortest distance across 1.79 Å (O–Ge, the film's atom first); contacts within 1.17 times their covalent radii and 0.7 Å of both atoms' shortest: O–Ge 5.4 per nm² at 1.79–1.83 Å, In–O 3.6 per nm² at 2.08–2.18 Å, La–O 5.4 per nm² at 2.35–2.67 Å", "structure": {"cell_A": [[0.0, 5.651, 0.0], [-9.855, 0.0, 0.0], [0.0, 0.0, 56.0]], "symbols": "O O Ge Ge O O O Ge O O O Ge Ge O O O Ge O O O Ge Ge O O O Ge O O O Ge Ge O O O Ge O O O Ge Ge O O O Ge O O O Ge Ge O O O Ge O O O Ge Ge O O O Ge O O O Ge Ge O O O Ge O O O Ge Ge O O O Ge O O O Ge Ge O O O Ge O O O La O In In O La O O O O La O In In O La O O O O La O In In O La O O O O La O In In O La O O O O La O In In O La O O O O La O In In O La O O O O La O In In O La O O O O La O In In O La O O", "substrate_atoms": 90, "positions_from_the_learned_potential_A": [[-3.64, 1.76, 7.58], [-3.05, 4.44, 7.98], [-1.57, 4.08, 8.72], [-3.81, 0.38, 8.46], [-0.53, 5.41, 8.83], [-1.14, 2.59, 9.41], [-3.1, 0.46, 10.14], [-2.22, 1.86, 10.63], [-3.2, 3.27, 11.0], [-1.17, 1.38, 11.94], [-0.55, 4.26, 12.3], [-3.83, 3.77, 12.55], [-1.36, 0.0, 13.0], [-3.02, 5.16, 13.23], [-3.63, 2.37, 13.58], [-0.74, 0.49, 14.55], [-4.66, 1.88, 14.9], [-0.74, 3.28, 15.25], [-3.63, 1.4, 16.22], [-3.02, 4.26, 16.57], [-1.36, 3.77, 16.81], [-3.83, 0.0, 17.26], [-0.56, 5.16, 17.5], [-1.17, 2.37, 17.85], [-3.2, 0.49, 18.82], [-2.2, 1.88, 19.17], [-3.2, 3.28, 19.52], [-1.17, 1.4, 20.49], [-0.56, 4.26, 20.84], [-3.83, 3.77, 21.07], [-1.36, 0.0, 21.53], [-3.02, 5.16, 21.77], [-3.63, 2.37, 22.12], [-0.76, 0.51, 23.09], [-4.59, 1.81, 23.45], [-0.71, 3.3, 23.9], [-3.53, 1.25, 24.73], [-2.81, 4.24, 25.62], [-1.18, 3.66, 25.54], [-3.74, 0.04, 25.95], [-0.19, 4.9, 26.3], [-1.1, 2.1, 26.36], [-3.37, 0.76, 27.52], [-1.89, 1.66, 27.86], [-1.89, 3.07, 28.92], [-8.57, 1.76, 7.58], [-7.98, 4.44, 7.98], [-6.49, 4.08, 8.72], [-8.73, 0.38, 8.46], [-5.45, 5.41, 8.83], [-6.06, 2.59, 9.41], [-8.03, 0.46, 10.14], [-7.14, 1.86, 10.63], [-8.13, 3.27, 11.0], [-6.1, 1.38, 11.94], [-5.48, 4.26, 12.3], [-8.76, 3.77, 12.55], [-6.29, 0.0, 13.0], [-7.95, 5.16, 13.23], [-8.56, 2.37, 13.58], [-5.66, 0.49, 14.55], [-9.59, 1.88, 14.9], [-5.66, 3.28, 15.25], [-8.56, 1.4, 16.22], [-7.95, 4.26, 16.57], [-6.29, 3.77, 16.81], [-8.75, 0.0, 17.26], [-5.49, 5.16, 17.5], [-6.1, 2.37, 17.85], [-8.13, 0.49, 18.82], [-7.13, 1.88, 19.17], [-8.13, 3.28, 19.52], [-6.1, 1.4, 20.49], [-5.49, 4.26, 20.84], [-8.75, 3.77, 21.07], [-6.29, 0.0, 21.53], [-7.95, 5.16, 21.77], [-8.56, 2.37, 22.12], [-5.67, 0.49, 23.09], [-9.62, 1.9, 23.41], [-5.44, 3.26, 23.93], [-8.57, 1.42, 24.71], [-7.74, 4.3, 25.04], [-6.15, 3.71, 25.45], [-8.56, 0.03, 25.72], [-5.34, 5.09, 26.17], [-6.23, 2.27, 26.43], [-7.94, 0.55, 27.26], [-7.09, 2.12, 27.99], [-6.53, 3.8, 28.52], [-9.64, 5.64, 48.42], [-7.76, 2.98, 47.95], [-0.04, 2.15, 48.02], [-2.17, 3.42, 47.87], [-3.31, 2.06, 46.99], [-8.3, 4.86, 47.15], [-4.62, 0.61, 46.63], [-6.52, 2.16, 46.14], [-1.53, 1.34, 46.12], [-9.66, 3.81, 45.85], [-8.54, 1.0, 45.84], [-6.78, 4.47, 45.7], [-1.9, 4.74, 45.81], [-4.03, 3.3, 45.41], [-5.01, 5.09, 44.75], [-0.14, 2.09, 44.65], [-6.06, 1.13, 43.99], [-8.14, 5.08, 43.74], [-3.22, 0.02, 43.79], [-1.55, 3.26, 43.52], [-0.37, 0.45, 43.33], [-8.5, 2.8, 43.26], [-3.66, 2.29, 43.18], [-5.68, 3.94, 42.95], [-6.75, 2.18, 42.25], [-1.82, 5.0, 42.26], [-7.8, 0.43, 41.58], [-0.0, 2.08, 41.29], [-4.99, 1.55, 41.24], [-3.22, 3.89, 41.07], [-2.12, 1.07, 40.99], [-0.36, 4.37, 40.81], [-5.32, 4.92, 40.76], [-7.4, 3.26, 40.48], [-8.44, 5.0, 39.8], [-3.51, 2.18, 39.8], [-9.49, 1.09, 39.12], [-1.7, 5.09, 38.84], [-6.66, 5.64, 38.8], [-4.91, 3.29, 38.61], [-3.8, 0.47, 38.54], [-2.04, 2.81, 38.36], [-7.02, 2.28, 38.31], [-9.08, 3.93, 38.02], [-0.28, 2.18, 37.35], [-5.2, 5.0, 37.35], [-1.33, 0.43, 36.67], [-3.38, 2.08, 36.39], [-8.37, 1.55, 36.34], [-6.6, 3.89, 36.16], [-5.5, 1.07, 36.08], [-3.74, 4.37, 35.9], [-8.7, 4.92, 35.85], [-0.92, 3.26, 35.57], [-1.96, 5.0, 34.89], [-6.89, 2.18, 34.89], [-3.04, 1.1, 34.22], [-5.04, 5.1, 33.87], [-0.18, 0.01, 33.97], [-8.3, 3.31, 33.74], [-7.14, 0.44, 33.68], [-5.4, 2.8, 33.46], [-0.55, 2.27, 33.43], [-2.58, 3.95, 33.08], [-3.63, 2.19, 32.39], [-8.62, 5.04, 32.5], [-4.7, 0.49, 31.6], [-6.71, 2.15, 31.49], [-1.86, 1.43, 31.55], [-0.2, 4.02, 31.18], [-8.86, 1.19, 31.41], [-7.21, 4.43, 31.09], [-2.37, 4.86, 30.77], [-4.34, 3.45, 30.77], [-5.51, 4.93, 29.93], [-0.37, 2.14, 30.17], [-6.49, 1.05, 29.31], [-8.67, 4.92, 29.07], [-1.02, 0.5, 28.91], [-8.72, 2.6, 28.68]], "relaxed_positions_A": [[-3.64, 1.76, 7.58], [-3.05, 4.44, 7.98], [-1.57, 4.08, 8.72], [-3.81, 0.38, 8.46], [-0.53, 5.41, 8.83], [-1.14, 2.59, 9.41], [-3.1, 0.46, 10.14], [-2.22, 1.86, 10.63], [-3.2, 3.27, 11.0], [-1.17, 1.38, 11.94], [-0.55, 4.26, 12.3], [-3.83, 3.77, 12.55], [-1.36, 0.0, 13.0], [-3.02, 5.16, 13.23], [-3.63, 2.37, 13.58], [-0.74, 0.49, 14.55], [-4.66, 1.88, 14.9], [-0.74, 3.28, 15.25], [-3.63, 1.4, 16.22], [-3.02, 4.26, 16.57], [-1.36, 3.77, 16.81], [-3.83, 0.0, 17.26], [-0.56, 5.16, 17.5], [-1.17, 2.37, 17.85], [-3.2, 0.49, 18.82], [-2.2, 1.88, 19.17], [-3.2, 3.28, 19.52], [-1.17, 1.4, 20.49], [-0.56, 4.26, 20.84], [-3.83, 3.77, 21.07], [-1.36, 0.0, 21.53], [-3.02, 5.16, 21.77], [-3.63, 2.37, 22.12], [-0.76, 0.51, 23.08], [-4.6, 1.82, 23.46], [-0.71, 3.3, 23.88], [-3.51, 1.25, 24.7], [-2.84, 4.22, 25.57], [-1.2, 3.66, 25.52], [-3.74, 0.03, 25.93], [-0.24, 4.93, 26.26], [-1.09, 2.1, 26.33], [-3.35, 0.76, 27.49], [-1.87, 1.66, 27.85], [-1.87, 3.07, 28.88], [-8.57, 1.76, 7.58], [-7.98, 4.44, 7.98], [-6.49, 4.08, 8.72], [-8.73, 0.38, 8.46], [-5.45, 5.41, 8.83], [-6.06, 2.59, 9.41], [-8.03, 0.46, 10.14], [-7.14, 1.86, 10.63], [-8.13, 3.27, 11.0], [-6.1, 1.38, 11.94], [-5.48, 4.26, 12.3], [-8.76, 3.77, 12.55], [-6.29, 0.0, 13.0], [-7.95, 5.16, 13.23], [-8.56, 2.37, 13.58], [-5.66, 0.49, 14.55], [-9.59, 1.88, 14.9], [-5.66, 3.28, 15.25], [-8.56, 1.4, 16.22], [-7.95, 4.26, 16.57], [-6.29, 3.77, 16.81], [-8.75, 0.0, 17.26], [-5.49, 5.16, 17.5], [-6.1, 2.37, 17.85], [-8.13, 0.49, 18.82], [-7.13, 1.88, 19.17], [-8.13, 3.28, 19.52], [-6.1, 1.4, 20.49], [-5.49, 4.26, 20.84], [-8.75, 3.77, 21.07], [-6.29, 0.0, 21.53], [-7.95, 5.16, 21.77], [-8.56, 2.37, 22.12], [-5.67, 0.49, 23.08], [-9.61, 1.9, 23.42], [-5.46, 3.26, 23.92], [-8.54, 1.4, 24.68], [-7.76, 4.28, 25.07], [-6.15, 3.7, 25.46], [-8.56, 0.03, 25.73], [-5.36, 5.11, 26.12], [-6.21, 2.26, 26.42], [-7.96, 0.58, 27.25], [-7.07, 2.14, 28.0], [-6.5, 3.81, 28.49], [-9.63, 5.63, 48.43], [-7.75, 2.97, 47.96], [-0.02, 2.14, 48.03], [-2.15, 3.41, 47.88], [-3.29, 2.05, 47.0], [-8.28, 4.85, 47.16], [-4.61, 0.6, 46.64], [-6.5, 2.15, 46.15], [-1.51, 1.33, 46.13], [-9.64, 3.8, 45.86], [-8.52, 0.99, 45.85], [-6.76, 4.46, 45.71], [-1.88, 4.73, 45.82], [-4.01, 3.29, 45.42], [-4.99, 5.08, 44.76], [-0.12, 2.08, 44.66], [-6.04, 1.12, 44.0], [-8.12, 5.07, 43.75], [-3.2, 0.01, 43.8], [-1.53, 3.25, 43.54], [-0.35, 0.44, 43.34], [-8.49, 2.79, 43.27], [-3.64, 2.28, 43.19], [-5.66, 3.93, 42.96], [-6.73, 2.17, 42.26], [-1.8, 4.99, 42.27], [-7.78, 0.42, 41.59], [0.01, 2.07, 41.31], [-4.97, 1.54, 41.25], [-3.2, 3.88, 41.08], [-2.1, 1.06, 41.0], [-0.35, 4.36, 40.82], [-5.31, 4.91, 40.77], [-7.38, 3.25, 40.49], [-8.42, 4.99, 39.81], [-3.5, 2.17, 39.81], [-9.47, 1.08, 39.13], [-1.68, 5.08, 38.85], [-6.64, 5.63, 38.81], [-4.89, 3.28, 38.62], [-3.78, 0.46, 38.55], [-2.02, 2.79, 38.37], [-7.01, 2.27, 38.32], [-9.06, 3.92, 38.03], [-0.26, 2.17, 37.36], [-5.18, 4.99, 37.36], [-1.31, 0.42, 36.68], [-3.36, 2.07, 36.4], [-8.35, 1.54, 36.35], [-6.58, 3.88, 36.17], [-5.48, 1.06, 36.1], [-3.72, 4.36, 35.91], [-8.68, 4.91, 35.86], [-0.9, 3.25, 35.58], [-1.94, 4.99, 34.9], [-6.87, 2.17, 34.9], [-3.02, 1.08, 34.21], [-5.03, 5.09, 33.9], [-0.16, -0.01, 33.96], [-8.28, 3.28, 33.72], [-7.13, 0.45, 33.65], [-5.38, 2.79, 33.46], [-0.54, 2.25, 33.46], [-2.56, 3.94, 33.09], [-3.62, 2.19, 32.39], [-8.6, 5.02, 32.51], [-4.68, 0.48, 31.59], [-6.71, 2.11, 31.5], [-1.84, 1.45, 31.54], [-0.17, 4.0, 31.19], [-8.84, 1.12, 31.33], [-7.18, 4.4, 31.09], [-2.34, 4.85, 30.82], [-4.29, 3.46, 30.76], [-5.48, 4.91, 29.93], [-0.36, 2.15, 30.16], [-6.46, 1.04, 29.29], [-8.64, 4.94, 29.1], [-1.0, 0.5, 28.89], [-8.7, 2.62, 28.69]], "largest_force_eV_per_A": 0.044}, "notes_on_the_results": {"warnings": ["Alone, the slab of GeO₂ has states deep in its gap, as a face that isn't fully reconstructed does. Its bare levels, the dipole and the work may therefore be far from a real surface's, and so may the line-up where the crystals hardly bond.", "LaInO₃'s bare levels, and so the dipole, are those of its partly filled plane, and may be far from a real surface's. So may the line-up, where the crystals hardly bond.", "The joined cell has rearranged, moving an atom of O in GeO₂ by 1.8 Å, and another search could end elsewhere.", "Alone, the slab of GeO₂ has rearranged, moving an atom of Ge by 1.6 Å. Its bare levels are that slab's, and the work is measured against it.", "The comparison with measurements ranked the pairs of endings by their works of separation less the learned potential's costs of cutting their faces, and wasn't repeated with this ranking."], "why_null": "Values of other_endings that aren't known to be sound are left out."}, "run_times": ["structure search with the learned potential PET-MAD and D3 (170 atoms): 665 s on 16 vCPUs (Intel Xeon).", "r²SCAN+rVV10 potentials and edges of a bulk crystal in our DFT code, 2 runs (9 to 20 atoms): 4 to 13 s each on 16 vCPUs (AMD EPYC).", "HSE06 band edges of a bulk crystal in our DFT code (9 atoms): 9 s on 16 vCPUs (AMD EPYC).", "HSE06 band edges of a bulk crystal in our DFT code (20 atoms): 16 s on 60 vCPUs (AMD EPYC).", "r²SCAN+rVV10 relaxation of a slab in our DFT code, 7 runs (80 to 170 atoms): 66 to 1,666 s each on 16 vCPUs (AMD EPYC, Intel Xeon).", "r²SCAN+rVV10 single point of a slab in our DFT code, 7 runs (80 to 170 atoms): 57 to 271 s each on 16 vCPUs (AMD EPYC, Intel Xeon).", "r²SCAN+rVV10 single points of two or three slabs that differ in their far faces, for the ranking, in our DFT code, 2 runs (45 to 80 atoms): 182 to 205 s each on 16 vCPUs (Intel Xeon).", "HSE06 band edges of GeO₂, at listed points and over the zone, in our DFT code (9 atoms): 12 s on 16 vCPUs (Intel Xeon).", "HSE06 band edges of LaInO₃, at listed points and over the zone, in our DFT code (20 atoms): 24 s on 16 vCPUs (Intel Xeon)."]}